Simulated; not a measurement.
{"formula": "La4PtSn3", "space_group": "Pmm2", "property": "Bader charges", "method": {"name": "r²SCAN, with Bader's analysis of the density", "program": "our DFT code", "known_error": "In our tests on over 100 crystals, our DFT code's and VASP's mean charges of an element differed by 0.01 e in the median, and by about 0.3 e at most, in perchlorates, where our DFT code's match a calculation with all the electrons."}, "notes": ["Sites are numbered by element in the order of the structure's list, and are given only where an element's atoms differ by 0.05 e or more.", "A Bader charge is not an oxidation state: in a salt it's usually smaller, and in an alloy it also counts how the atoms share the space.", "Our own script averages the atoms' charges, and gives any maximum of the density on a bond between two like atoms of a non-metal or metalloid to those atoms.", "Electrons between the atoms, as in an electride, count as an atom's unless the density has a maximum there.", "The values leave out spin–orbit coupling."], "caution": "The crystal's structure or ground state is in some doubt; see the notes after the results.", "structure": {"cell": {"a": 4.54, "b": 4.572, "c": 11.824}, "sites": [["La", "1a", 0, 0, 0], ["La", "1b", 0, 0.5, 0.4673], ["La", "1c", 0.5, 0, 0.7019], ["La", "1d", 0.5, 0.5, 0.2108], ["Pt", "1a", 0, 0, 0.2551], ["Sn", "1b", 0, 0.5, 0.7573], ["Sn", "1c", 0.5, 0, 0.4194], ["Sn", "1d", 0.5, 0.5, 0.927]], "relaxed_in": "r²SCAN", "starting_structure": "a guess, made by putting other elements into a known structure and scaling its cell"}, "values": {"mean_charges_e": {"La": 1.39, "Pt": -1.76, "Sn": -1.26}, "charges_of_unlike_sites_e": {"La1": 1.38, "La2": 1.37, "La3": 1.33, "La4": 1.46}, "mean_basin_volumes_Å3": {"La": 25.6, "Pt": 34.1, "Sn": 36.4}}, "ground_state": {"method": "r²SCAN", "program": "our DFT code", "energy_above_hull_meV_per_atom": 67, "magnetic_order": "ferromagnetic", "kind_of_order_is_decided_in_this_method": false}, "notes_on_the_results": {"notes": ["The remaining notes are on the crystal's structure and ground state.", "The magnetic order is undecided, since the lowest states are too close to rank with confidence. DFT often gives a metal weak moments that the real one lacks, so this one's may not be real."]}, "run_times": {"this_property": ["Our DFT code, r²SCAN single point with Bader charges (8 atoms, 384 k-points, spin-polarised): 57 s on 16 vCPUs (AMD EPYC)."]}}